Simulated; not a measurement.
{"property": "local vibrational modes of a defect", "host": "wurtzite ZnO", "formula": "ZnO", "defect": "Al on a site of Zn paired with Cu on a site of Zn", "symbol": "Al_Zn–Cu_Zn", "charge": "0", "space_group_of_the_host": "P6_3mc", "series": ["Local modes of Al on a site of Zn paired with another defect, in wurtzite ZnO", "Local modes of Al_Zn–Cu_Zn in wurtzite ZnO, by charge", "Local modes of Al_Zn–Cu_Zn(0) across hosts"], "method": "Every value is calculated by DFT, and not measured, in the plane-wave PAW program VASP 6.6.1, and is in the meta-GGA r²SCAN unless it's under another method's name. The cell has 72 sites, on the lattice of r²SCAN in our DFT code, with one mean-value k-point, a cutoff of 500 eV and the PAW files Al, Cu_GW, O_GW_new and Zn_GW. Each run began with a rough one in PBEsol. The form and spin that it starts from were the lowest at this charge in HSE06, in a search of many sites, shapes and spins in our DFT code, on an earlier build, in which this charge is stable for some Fermi levels. That leaves out states whose carrier spreads into the host's bands. Such a search misses a lower form in about 4% of cases. r²SCAN relaxed that start, and moved the light atom (Al#1) by ±0.02 Å along three axes. The other force constants began as the perfect supercell's in r²SCAN, with guessed springs for new bonds. Those that a local mode needs were then calculated, by further moves along it, until at least 95% of it lay along calculated moves. That analysis is by our own code. To compare methods, the screened hybrid HSE06 and the GGAs PBEsol and RPBE were each set to relax the defect in that cell, and to move it there along the highest of those modes, up to three (only the highest of a degenerate set), allowing for a small change in their shape. All keep that one lattice. Each method's own would change its values. There is no dispersion term, spin–orbit coupling, temperature or zero-point expansion of the lattice.", "lab_check": "For modes of heavier atoms, r²SCAN passed a check against 45 measured lines in semiconductors, with none in an oxide. It found no mode for one. Its harmonic values of the rest were 2.0% off on average and 9% at worst, and its changes between defects in one host were 8% off, with the right sign in 269 of the 270 that were over 3%. HSE06 was about 2% off, and PBEsol and RPBE 3 to 4% too low. Over both H and heavier atoms, 45 isotope shifts were 4.6% off. Most of the measured lines were read in abstracts, reviews and tables, and no mode in a gap of the host's bands was among them.", "known_error": "In 95 defects in oxides, nitrides and other crystals with wide gaps, a cell of about twice this size changed local modes by 0.5% on average and 2.6% at most, but for one that relaxed otherwise. A 2×2×2 k-mesh changed those of about 120 defects by 0.2% on average and 3% at most. Harder PAW files at 950 eV changed 115 defects' modes by 0.5% on average and 7% at most. Moving every atom changed three defects' by at most 0.2%. A mode near a band's edge can count as local in one cell and not in another, and one can be missed if it's weakly localised, above all in a gap, or if it lies mostly on a displaced neighbour. Under 1,000 cm⁻¹ HSE06's values, which come from its forces, are now and then rough. ", "definitions": "A local mode here lies outside the perfect crystal's phonon bands (over 1% above their top, or in a gap and 2.5% clear of them), and has at least 30% of its kinetic energy on the light atoms and their neighbours. The defect's other atoms may have modes of their own, which are given apart, and only where they were calculated and lie over 2% above the bands. The point group is that of the atoms within about 3 Å of the defect, to 0.05 Å. Modes that it makes degenerate are given as one, at their mean, since the cell's shape and its k-points can split them, and can lower the point group too. Wavenumbers are harmonic unless they're called anharmonic, and are for each element's commonest isotope. Whether a mode shows in infrared absorption or Raman scattering isn't calculated. A light atom's force constants and own wavenumbers are with every other atom held, along its three principal axes, and aren't lines of a spectrum. Its quartiles are those of the wavenumbers among which its kinetic energy along that axis is shared once all atoms move. Inside the host's bands these are rough, since they rest mostly on the perfect crystal's force constants, and are no sharp lines. A small v is a vacancy.", "notes": ["In the search r²SCAN preferred a somewhat different structure, so in r²SCAN this one may be metastable."], "structure_in_r²SCAN": {"shape": "One Cu lies 0.53 Å from a 4-fold site of Zn, with 3 O at 1.90 to 2.22 Å and 1 Zn at 2.68 Å. One Al lies on a 4-fold site of Zn, with 4 O at 1.75 to 1.80 Å. Those two atoms are 3.67 Å apart.", "point_group": "C1", "atoms_Å": {"Al#1": "0.000 0.000 0.000", "O#2": "-0.082 1.646 -0.592", "O#3": "1.474 -0.850 -0.568", "O#4": "-0.003 -0.032 1.799", "O#5": "-1.465 -0.886 -0.557", "Cu#6": "1.702 3.235 0.299", "Zn#7": "-3.208 0.022 0.008", "Zn#8": "3.218 0.079 0.002", "Zn#9": "0.047 1.876 -2.543"}, "largest_force_left_eV/Å": 0.007}, "electrons_in_r²SCAN": {"net_spin_μB": 0, "least_gap_within_one_spin_at_the_k_point_eV": 0.95, "energies_of_other_net_spins_above_it_unrelaxed_eV": {"2 μB": 1.35}}, "top_of_the_host's_phonon_bands_in_r²SCAN": "584 cm⁻¹, from the force constants of a perfect cell of 140 sites. Those lack the long-range field of the longest longitudinal optical waves, which may lie higher, or in a gap. Without that field a gap among the optical bands can also close, and a mode in it then isn't listed.", "local_modes": [{"r²SCAN_wavenumber_cm⁻¹": 759, "degeneracy": 1, "lies": "30% above the host's phonon bands", "motion": "It mainly stretches O#2–Al#1.", "shares_of_its_kinetic_energy": {"O#2": 0.6, "Al#1": 0.36}, "moves_for_a_longest_of_1": {"Al#1": "0.08 -0.55 0.20", "O#2": "-0.15 0.91 -0.38", "O#3": "-0.09 0.07 0.02", "O#4": "-0.01 0.02 -0.07"}, "changes_of_bonds_with_those_moves": {"Al#1–O#2": 1.59, "Al#1–O#3": -0.38, "Al#1–O#4": -0.28, "Al#1–O#5": -0.17}, "direction_of_Al#1's_move": "70° from the c axis", "isotopes_in_r²SCAN": [{"change": "¹⁸O in place of ¹⁶O at O#2", "wavenumber_cm⁻¹": 734, "shift_cm⁻¹": -24.6}], "by_method_cm⁻¹": {"r²SCAN": 759, "HSE06": 769, "PBEsol": 732, "RPBE": 745}, "methods'_range_as_%_of_their_mean": 5.0}, {"r²SCAN_wavenumber_cm⁻¹": 684, "degeneracy": 1, "lies": "17% above the host's phonon bands", "motion": "It mainly stretches O#3–Al#1.", "shares_of_its_kinetic_energy": {"O#3": 0.41, "Al#1": 0.38, "O#5": 0.1, "O#4": 0.04}, "moves_for_a_longest_of_1": {"Al#1": "-0.67 0.06 0.29", "O#2": "0.01 0.11 -0.09", "O#3": "0.82 -0.48 -0.32", "O#4": "0.05 0.00 -0.31", "O#5": "0.41 0.25 0.12"}, "changes_of_bonds_with_those_moves": {"Al#1–O#2": 0.14, "Al#1–O#3": 1.68, "Al#1–O#4": -0.6, "Al#1–O#5": -0.92}, "direction_of_Al#1's_move": "66° from the c axis", "isotopes_in_r²SCAN": [{"change": "¹⁸O in place of ¹⁶O at O#3", "wavenumber_cm⁻¹": 674, "shift_cm⁻¹": -9.6}], "by_method_cm⁻¹": {"r²SCAN": 684, "HSE06": 688, "PBEsol": 658, "RPBE": 687}, "methods'_range_as_%_of_their_mean": 4.3}, {"r²SCAN_wavenumber_cm⁻¹": 673, "degeneracy": 1, "lies": "15% above the host's phonon bands", "shares_of_its_kinetic_energy": {"Al#1": 0.36, "O#4": 0.33, "O#5": 0.22}, "moves_for_a_longest_of_1": {"Al#1": "-0.31 -0.27 -0.69", "O#2": "-0.02 0.08 0.01", "O#3": "-0.05 0.06 0.07", "O#4": "0.02 0.00 1.00", "O#5": "0.64 0.44 0.27"}, "changes_of_bonds_with_those_moves": {"Al#1–O#3": -0.18, "Al#1–O#4": 1.69, "Al#1–O#5": -1.42}, "direction_of_Al#1's_move": "31° from the c axis", "by_method_cm⁻¹": {"r²SCAN": 673, "HSE06": 677, "PBEsol": 648, "RPBE": 673}, "methods'_range_as_%_of_their_mean": 4.2}, {"r²SCAN_wavenumber_cm⁻¹": 658, "degeneracy": 1, "lies": "13% above the host's phonon bands", "motion": "It's mostly a motion of other atoms, with under a tenth of its kinetic energy on Al#1.", "shares_of_its_kinetic_energy": {"O#5": 0.33, "O#4": 0.28, "O#3": 0.23, "O#2": 0.08, "Al#1": 0.05}, "moves_for_a_longest_of_1": {"Al#1": "0.07 0.27 -0.10", "O#2": "-0.11 0.43 -0.17", "O#3": "0.66 -0.45 -0.26", "O#4": "-0.02 -0.05 0.91", "O#5": "-0.79 -0.54 -0.28"}, "changes_of_bonds_with_those_moves": {"Al#1–O#2": 0.19, "Al#1–O#3": 0.87, "Al#1–O#4": 1.02, "Al#1–O#5": 1.16}}, {"r²SCAN_wavenumber_cm⁻¹": 347, "degeneracy": 1, "lies": "in the gap between the host's phonon bands, from 269 to 379 cm⁻¹", "shares_of_its_kinetic_energy": {"O#2": 0.25, "Al#1": 0.15, "O#3": 0.13, "O#4": 0.07, "Zn#9": 0.06, "O#5": 0.03}, "moves_for_a_longest_of_1": {"Al#1": "-0.10 -0.58 0.02", "O#2": "0.79 -0.14 0.60", "O#3": "-0.19 -0.68 -0.04", "O#4": "-0.12 -0.53 0.05", "O#5": "-0.25 -0.16 -0.17", "Zn#8": "0.07 -0.06 0.04", "Zn#9": "-0.01 0.04 -0.24"}, "changes_of_bonds_with_those_moves": {"Al#1–O#2": 0.17}}, {"r²SCAN_wavenumber_cm⁻¹": 313, "degeneracy": 1, "lies": "in the gap between the host's phonon bands, from 269 to 379 cm⁻¹", "shares_of_its_kinetic_energy": {"Al#1": 0.3, "O#3": 0.17, "O#5": 0.13, "Zn#8": 0.07, "Zn#7": 0.06, "O#4": 0.06, "O#2": 0.03}, "moves_for_a_longest_of_1": {"Al#1": "0.94 -0.34 0.04", "O#2": "-0.10 -0.41 -0.08", "O#3": "0.97 -0.14 -0.03", "O#4": "0.56 -0.17 0.04", "O#5": "0.81 -0.27 0.10", "Zn#7": "-0.28 0.06 0.06", "Zn#8": "-0.29 -0.05 -0.06", "Zn#9": "0.02 0.03 -0.06"}, "direction_of_Al#1's_move": "88° from the c axis"}, {"r²SCAN_wavenumber_cm⁻¹": 311, "degeneracy": 1, "lies": "in the gap between the host's phonon bands, from 269 to 379 cm⁻¹", "shares_of_its_kinetic_energy": {"Al#1": 0.3, "O#4": 0.16, "O#5": 0.09, "O#3": 0.08, "Zn#9": 0.05, "O#2": 0.02}, "moves_for_a_longest_of_1": {"Al#1": "0.05 -0.06 -1.00", "O#2": "0.12 0.18 -0.28", "O#3": "0.12 -0.11 -0.66", "O#4": "-0.03 -0.05 -0.93", "O#5": "-0.05 -0.05 -0.70", "Zn#9": "-0.02 -0.12 0.22"}, "direction_of_Al#1's_move": "4° from the c axis"}], "light_atoms_in_r²SCAN": [{"atom": "Al#1", "neighbours_Å": {"O#2": 1.751, "O#3": 1.794, "O#4": 1.799, "O#5": 1.801}, "principal_axes": [{"axis": "0.23 -0.91 0.33", "force_constant_eV/Å²": 28.7, "own_wavenumber_cm⁻¹": 538, "quartiles_cm⁻¹": [310, 430, 760]}, {"axis": "0.80 -0.01 -0.60", "force_constant_eV/Å²": 24.0, "own_wavenumber_cm⁻¹": 492, "quartiles_cm⁻¹": [310, 400, 680]}, {"axis": "0.55 0.40 0.73", "force_constant_eV/Å²": 22.9, "own_wavenumber_cm⁻¹": 480, "quartiles_cm⁻¹": [310, 410, 670]}]}], "bonds_by_method_Å": {"mean from Al#1 to O#2, O#3, O#4 and O#5": {"r²SCAN": 1.786, "HSE06": 1.784, "PBEsol": 1.798, "RPBE": 1.788}}, "host_crystal": {"primitive_cell_Å": ["3.2354 0.0000 0.0000", "-1.6177 2.8020 0.0000", "0.0000 0.0000 5.2115"], "supercell_matrices": {"72 sites": [[-1, -3, -1], [1, 3, -1], [3, 0, -1]]}}, "run_times": ["r²SCAN relaxation, force constants and local modes, in VASP, in the small cell (72 atoms): 13,149 s on 16 vCPUs (Intel Xeon).", "HSE06 relaxation and displacements, in VASP, in the small cell (72 atoms): 3,806 s on 32 vCPUs (Intel Xeon).", "PBEsol relaxation and displacements, in VASP, in the small cell (72 atoms): 1,114 s on 16 vCPUs (Intel Xeon).", "RPBE relaxation and displacements, in VASP, in the small cell (72 atoms): 634 s on 16 vCPUs (AMD EPYC).", "r²SCAN single point at another spin, in VASP, in the small cell (72 atoms): 282 s on 16 vCPUs (Intel Xeon)."]}